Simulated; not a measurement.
{"film": "amorphous In–Ga–Zn oxide (In:Ga:Zn = 3:2:1)", "defect": "an added H₂ molecule", "series": "H₂ molecules in amorphous In–Ga–Zn oxide (In:Ga:Zn = 3:2:1), from site to site", "method": "Plane-wave PAW DFT in our DFT code, at the one k-point (¼, ¼, ¼) and at the film's own fixed lattice. r²SCAN found the structures, with the middle of a smooth cutoff at 330 eV in the searches and then at 540 eV. HSE06, DD-PBE0 and HISS are single points at those structures, at 510 eV. DD-PBE0 has 1/ε∞ = 0.267 of exact exchange, by the film's calculated ε∞, and HISS is a double range-separated hybrid. An even number of electrons was relaxed without spin, and then tested for a lower magnetic state in r²SCAN, but in the hybrids only at saddles with a narrow gap. \"HSE06, relaxed\" is no single point, but has each structure converged again in HSE06. At each charge DFT relaxed starting structures about the site, and for a full shell that stayed there a learned potential proposed more. The lowest form at the site was taken, which needn't be the lowest in the cell. Where hops were searched, it then settled, step by step, into any lower minimum that it reaches with its electrons kept, either over less than 0.2 eV or, if that minimum is no hop away, by a way no higher than its lowest hop. Values are for the settled form unless they say otherwise. Only intact H₂ was searched, and a split pair may lie lower. Its turning is treated as a harmonic vibration, which is crude in a wide void. A hop moves an O or H by over 1.5 Å to another site, or changes what an H is bonded to. It keeps any trapped electrons at every minimum and saddle on its way, and in r²SCAN has a barrier back of at least 0.15 eV. Its barrier is r²SCAN's highest saddle over the start, with no zero-point energy or correction for images. Where it has several, those within 0.1 eV of that one were tested too, and some lower ones, as where its prefactor is large. Its rate adds the waiting time over any of them that lengthens the wait by a quarter or more in some method. An untested one may still be the slowest. A rate is along that one way, and counts no time in any minimum but the start. A hop's end may fall further. A single hop may be undone, so these aren't the activation energies of diffusion. Climbing-image nudged elastic bands (NEBs) ran towards the likeliest neighbouring minima. A saddle was sought at each hump, and any that converged was relaxed down both sides, until saddles, or NEBs with no hump, joined the two ends, or a few rounds had run. The lowest hops found are given, with each sort of end in turn. Rates are from harmonic transition-state theory with quantum modes and no thermal expansion, times Skodje and Truhlar's tunnelling factor for a parabolic barrier. A prefactor is one saddle's rate divided by exp(−barrier/kT), so it includes the zero-point energy, which the barrier leaves out. Every method's rate has r²SCAN's prefactor, in which any other mode within 15 cm⁻¹ of zero counts as 15. The modes are the whole cell's, at the lower cutoff. Structures and charges are r²SCAN's. In, Ga and Zn count as bonded to O within 2.65, 2.35 and 2.5 Å, and to H within 2.45, 2.2 and 2.25. A bond to O is broken or made if it passes that by 0.15 Å on both sides. Coordinates are in Å from the O, the vacant site, the H or the middle of two H.", "film's_making": "The film is modelled by 8 cubic, periodic and stoichiometric cells of 174 atoms, with no surface and no hydrogen of their own. A learned potential cooled each from a melt, at 10 K/ps from 1,900 to 700 K, at no pressure. r²SCAN relaxed the cells to zero pressure, though a cube keeps a shear stress of about 1 GPa, and aged them: it put a vacancy (neutral, and +2) or a proton at each O, or a hydride beside each metal atom, relaxed, undid that and relaxed again, and kept any form that was over 0.04 eV lower with no O–O or metal–metal bond. A wider search can still find lower ones. A sputtered or ALD film isn't made so, and its structure may differ.", "known_errors": "At 34 sites r²SCAN's search was repeated with twice the effort and another seed. Of their 50 lowest barriers, 37 stayed within 0.05 eV. The rest moved by a median of 24%, and three several-fold, mostly as the defect began in another form. At the full cutoff and with opposite finite differences, 12 hops' r²SCAN prefactors moved by 0.08 of a decade (root mean square; 20%), but the harmonic approximation itself wasn't tested. Converged again in cells eight times as large, in r²SCAN at the lower cutoff, 61 barriers moved by 0.10 eV (root mean square; 12% of their mean), and most where the defect rearranges the film widely. Nine more had saddles whose filled level lay over r²SCAN's conduction edge or within 0.3 eV of it, and at least four of those ionised. Even with their electrons kept at the defect, the nine fell by 25% on average (17% in HSE06 at those structures), and two by over 75%. At the same structures, 31 r²SCAN barriers differed in VASP by 0.05 eV (root mean square; 6%). Against the RPA at the same structures, 36 barriers of defects with H were on average 12% lower in r²SCAN, and 7 to 8% in HSE06 and DD-PBE0, while HISS's scattered by 12%. For 24 of bare vacancies, the root mean square difference was 5% in HSE06 and DD-PBE0, 10% in r²SCAN and 14% in HISS.", "lab_check": "We found no measured barrier or rate that is known to be this defect's, so these values are unchecked. Models of films' anneals and transistors' drift that were built on like calculations have missed their tests against measurements.", "cell": {"atoms": "In36 Ga24 Zn12 O102", "side_Å": 13.08, "film's_density_g/cm³": 6.15}, "site": "cell 2, site 89, an O that was chosen beside its cell's widest void", "charges": [{"charge": "0", "start": {"hydrogen_is": "H₂", "hydrogen": [{"nearest_O_Å": 2.511, "other_H_Å": 0.747, "Bader_charge_e": -0.02}, {"nearest_O_Å": 2.629, "other_H_Å": 0.747, "Bader_charge_e": 0.0}]}, "search": "33 relaxations at neighbouring places, 25 NEBs and 27 saddles", "hops": [{"hop": "from H₂ to one H on metal and a hydroxyl", "saddles_on_the_way": 1, "H_moves_Å": [2.44, 2.15], "film's_change": {"furthest_move": "O by 0.81 Å", "move_over_0.5_Å": "3 O", "bonds_broken": "2 In–O and 1 Zn–O", "bonds_made": "1 In–O and 1 Zn–O"}, "saddle": {"its_unstable_mode_moves_most": "H", "hydrogen": [{"nearest_O_Å": 1.37, "next_O_Å": 2.86, "between_those_O_Å": 2.65, "nearest_O's_metals": "Ga at 1.83 Å (5 O), In at 2.16 Å (6 O), Zn at 2.24 Å (5 O)", "other_H_Å": 0.896, "Bader_charge_e": 0.34}, {"nearest_O_Å": 2.262, "its_metals": "In at 2.10 Å (5 O)", "other_H_Å": 0.896, "Bader_charge_e": -0.36}], "atoms_within_3.5_Å_of_the_moving_H_xyz": "H 0.00 0.00 0.00; H -0.41 -0.12 0.79; O 0.76 0.13 -1.13; Zn 2.31 0.36 0.47; Ga 1.26 -1.56 -1.65; O 2.31 -1.70 0.01; In -0.21 -0.64 2.81; O 1.66 0.39 2.44; O 1.98 2.26 -0.07; In 1.26 2.06 -1.96; O -2.45 -1.96 -0.01; O -0.21 -2.73 1.74; Zn -3.02 -0.32 1.13; O -0.06 -2.96 -1.39; O -3.23 0.70 -0.48; O -2.07 0.32 2.64; Ga -1.15 -3.20 0.15", "imaginary_wavenumber_cm⁻¹": 502}, "end": {"hydrogen_is": "one H on metal and a hydroxyl", "hydrogen": [{"nearest_O_Å": 0.975, "next_O_Å": 2.84, "between_those_O_Å": 2.87, "nearest_O's_metals": "Ga at 1.89 Å (5 O), In at 2.23 Å (6 O)", "other_H_Å": 1.715, "Bader_charge_e": 0.58}, {"nearest_O_Å": 2.649, "its_metals": "In at 1.78 Å (5 O)", "other_H_Å": 1.715, "Bader_charge_e": -0.39}]}, "end_over_the_start_eV": {"r²SCAN": -0.22, "HSE06": -0.26, "DD-PBE0": -0.27, "HISS": -0.27, "HSE06, relaxed": -0.26}, "barrier_eV": {"r²SCAN": 0.42, "HSE06": 0.5, "DD-PBE0": 0.51, "HISS": 0.61, "HSE06, relaxed": 0.5}, "barrier's_range_across_methods": {"eV": 0.19, "percent_of_their_mean": 38}, "zero-point_change_eV": -0.02, "rates": {"100 °C": {"prefactor_THz": 3.1, "log10_of_the_rate_per_second": {"r²SCAN": 6.8, "HSE06": 5.8, "DD-PBE0": 5.6, "HISS": 4.2, "HSE06, relaxed": 5.7}, "range_in_decades": 2.6, "H's_rate_over_D's": 2.0}, "250 °C": {"prefactor_THz": 1.8, "log10_of_the_rate_per_second": {"r²SCAN": 8.2, "HSE06": 7.5, "DD-PBE0": 7.3, "HISS": 6.3, "HSE06, relaxed": 7.4}, "range_in_decades": 1.9, "H's_rate_over_D's": 1.9}, "400 °C": {"prefactor_THz": 1.2, "log10_of_the_rate_per_second": {"r²SCAN": 8.9, "HSE06": 8.4, "DD-PBE0": 8.3, "HISS": 7.5, "HSE06, relaxed": 8.3}, "range_in_decades": 1.4, "H's_rate_over_D's": 1.8}}}, {"hop": "from H₂ to one H on metal and a hydroxyl", "saddles_on_the_way": 2, "at_the_highest": "a rearrangement on the way", "H_moves_Å": [1.51, 0.3], "film's_change": {"furthest_move": "In by 1.90 Å", "move_over_0.5_Å": "1 In and 1 O", "bonds_broken": "4 In–O", "bonds_made": "1 In–O"}, "saddle": {"its_unstable_mode_moves_most": "In", "hydrogen": [{"nearest_O_Å": 2.357, "other_H_Å": 0.751, "Bader_charge_e": 0.01}, {"nearest_O_Å": 2.378, "other_H_Å": 0.751, "Bader_charge_e": -0.02}], "atoms_within_3.5_Å_of_the_moving_H_xyz": "H 0.00 0.00 0.00; H -0.43 -0.29 0.54; O 0.18 1.15 -2.05; O 2.57 0.19 -0.07; In 1.54 0.01 2.09; Ga -0.25 2.67 -1.17; O -2.47 -1.51 -0.69; In 2.15 -0.10 -2.13; O 1.83 -2.02 -1.35; O -1.11 -1.77 2.28; O -0.17 0.76 3.06; O -0.48 3.23 0.61; O 2.11 1.95 1.92; Zn -2.19 -2.52 0.92; Zn -1.20 0.25 -3.27", "imaginary_wavenumber_cm⁻¹": 48}, "end": {"hydrogen_is": "one H on metal and a hydroxyl", "hydrogen": [{"nearest_O_Å": 0.991, "next_O_Å": 2.96, "between_those_O_Å": 3.62, "nearest_O's_metals": "Ga at 1.85 Å (4 O), Zn at 2.14 Å (5 O)", "other_H_Å": 1.438, "Bader_charge_e": 0.58}, {"nearest_O_Å": 2.42, "its_metals": "In at 1.73 Å (4 O)", "other_H_Å": 1.438, "Bader_charge_e": -0.36}]}, "end_over_the_start_eV": {"r²SCAN": -0.05, "HSE06": -0.35, "DD-PBE0": -0.36, "HISS": -0.49, "HSE06, relaxed": -0.36}, "barrier_eV": {"r²SCAN": 0.61, "HSE06": 0.59, "DD-PBE0": 0.6, "HISS": 0.65, "HSE06, relaxed": 0.6}, "barrier's_range_across_methods": {"eV": 0.06, "percent_of_their_mean": 11}, "zero-point_change_eV": 0.03, "other_saddles_that_slow_it": [{"over_r²SCAN's_highest_eV": {"r²SCAN": -0.01, "HSE06": -0.11, "DD-PBE0": -0.11, "HISS": -0.15}, "imaginary_wavenumber_cm⁻¹": 250, "zero-point_change_eV": 0.07, "prefactor_THz": {"100 °C": 0.027, "250 °C": 0.029, "400 °C": 0.028}}], "rates": {"100 °C": {"prefactor_THz": 0.15, "log10_of_the_rate_per_second": {"r²SCAN": 2.3, "HSE06": 3.1, "DD-PBE0": 3.0, "HISS": 2.3, "HSE06, relaxed": 3.0}, "range_in_decades": 0.8, "H's_rate_over_D's": 1.2}, "250 °C": {"prefactor_THz": 0.16, "log10_of_the_rate_per_second": {"r²SCAN": 4.6, "HSE06": 5.3, "DD-PBE0": 5.2, "HISS": 4.8, "HSE06, relaxed": 5.2}, "range_in_decades": 0.7, "H's_rate_over_D's": 1.3}, "400 °C": {"prefactor_THz": 0.16, "log10_of_the_rate_per_second": {"r²SCAN": 5.9, "HSE06": 6.5, "DD-PBE0": 6.4, "HISS": 6.2, "HSE06, relaxed": 6.4}, "range_in_decades": 0.6, "H's_rate_over_D's": 1.3}}, "notes": ["Its rates, and H's over D's (in r²SCAN), count the other saddle given too, while the barrier and the prefactor beside them are those of r²SCAN's highest alone. A height over it is from single points at both saddles, as the search left them, with spin tested only at a narrow gap. Relaxed HSE06 takes HSE06's."]}, {"hop": "H₂ moves to another place", "saddles_on_the_way": 1, "H_moves_Å": [5.34, 5.6], "film's_change": {"furthest_move": "O by 0.19 Å"}, "saddle": {"its_unstable_mode_moves_most": "H", "hydrogen": [{"nearest_O_Å": 2.102, "other_H_Å": 0.749, "Bader_charge_e": -0.07}, {"nearest_O_Å": 2.219, "its_metals": "Zn at 2.24 Å (4 O)", "other_H_Å": 0.749, "Bader_charge_e": 0.05}], "atoms_within_3.5_Å_of_the_moving_H_xyz": "H 0.00 0.00 0.00; H -0.67 0.23 -0.25; O 1.64 -0.07 1.32; Ga 0.42 1.16 1.88; Zn -0.88 -1.94 -0.73; In 1.78 -0.31 -1.67; O -0.32 -0.82 -2.33; O -1.36 1.53 1.41; O 1.34 -2.16 -0.66; O 1.96 1.68 -1.11; O -2.49 -1.32 0.13; O 1.68 2.57 1.66", "imaginary_wavenumber_cm⁻¹": 154}, "end": {"hydrogen_is": "H₂", "hydrogen": [{"nearest_O_Å": 2.394, "its_metals": "Ga at 2.16 Å (4 O), In at 2.33 Å (5 O)", "other_H_Å": 0.758, "Bader_charge_e": -0.19}, {"nearest_O_Å": 1.858, "other_H_Å": 0.758, "Bader_charge_e": 0.16}]}, "end_over_the_start_eV": {"r²SCAN": 0.56, "HSE06": 0.59, "DD-PBE0": 0.58, "HISS": 0.6, "HSE06, relaxed": 0.58}, "barrier_eV": {"r²SCAN": 1.37, "HSE06": 1.44, "DD-PBE0": 1.43, "HISS": 1.51, "HSE06, relaxed": 1.44}, "barrier's_range_across_methods": {"eV": 0.14, "percent_of_their_mean": 9}, "zero-point_change_eV": 0.05, "rates": {"100 °C": {"prefactor_THz": 0.23, "log10_of_the_rate_per_second": {"r²SCAN": -7.2, "HSE06": -8.1, "DD-PBE0": -7.9, "HISS": -9.0, "HSE06, relaxed": -8.0}, "range_in_decades": 1.8, "H's_rate_over_D's": 1.0}, "250 °C": {"prefactor_THz": 0.29, "log10_of_the_rate_per_second": {"r²SCAN": -1.8, "HSE06": -2.4, "DD-PBE0": -2.3, "HISS": -3.1, "HSE06, relaxed": -2.4}, "range_in_decades": 1.3, "H's_rate_over_D's": 1.1}, "400 °C": {"prefactor_THz": 0.31, "log10_of_the_rate_per_second": {"r²SCAN": 1.2, "HSE06": 0.7, "DD-PBE0": 0.8, "HISS": 0.2, "HSE06, relaxed": 0.8}, "range_in_decades": 1.0, "H's_rate_over_D's": 1.2}}}]}], "note_on_the_runs": "A run of rough relaxations has up to four, with the time of all and the steps of the longest.", "run_times": ["rough r²SCAN relaxations of a search, in our DFT code, 9 runs (176 atoms): 141 to 722 s each on 8 vCPUs (AMD EPYC, Intel Xeon).", "rough r²SCAN bands, with their saddles and descents, in our DFT code, 25 runs (176 atoms): 225 to 3,323 s each on 8 vCPUs (AMD EPYC, Intel Xeon).", "r²SCAN saddle search and single point, in our DFT code, 3 runs (176 atoms): 217 to 422 s each on 8 vCPUs (AMD EPYC, Intel Xeon).", "single points in HSE06, DD-PBE0, HISS, with the search for lower states, in our DFT code, 6 runs (176 atoms): 38 to 43 s each on one H200.", "HSE06 saddle search and single point, in our DFT code, 3 runs (176 atoms): 30 to 33 s each on one H200.", "r²SCAN relaxation and single point, in our DFT code, 3 runs (176 atoms): 193 to 261 s each on 8 vCPUs (AMD EPYC).", "HSE06 relaxation and single point, in our DFT code, 3 runs (176 atoms): 22 to 27 s each on one H200.", "the whole cell's rough r²SCAN force constants, by finite differences, in our DFT code, 4 runs (176 atoms): 183 to 206 s each on one H200.", "the whole cell's rough r²SCAN force constants, by finite differences, in our DFT code (176 atoms): 205 s on one H100.", "single points in r²SCAN, HSE06, DD-PBE0, HISS, with the search for lower states, in our DFT code, 2 runs (176 atoms): 42 to 49 s each on one H100."]}